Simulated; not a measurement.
{"series": "Thermal ALD on Ni(111) with AlH3(N(CH3)3)", "what_changes": "the metal's precursor", "about": "These values are gathered from the members' own records, and the series may have further members that aren't given here. A pair of members is compared in the methods that have both. The methods disagree on it if two put it in opposite orders, each by more than any stated margin, and it's otherwise too close to tell if one is within that margin. Signs are counted likewise. A percentage is null where the mean size is within the margin. Agreement between methods doesn't show that they're right.", "quantities": [{"quantity": "the lowest temperature at which the precursor by itself goes on depositing its metal, or a carbide, nitride, oxide or phosphide of it, in K", "methods_and_checks": ["Our own mean-field simulations of thermal ALD on one face of the film, every 25 °C from 50 to 650 °C, with rate constants from plane-wave DFT: rev-vdW-DF2's structures and vibrations, and each functional's single points. Doses are 10 Pa of the precursor for 2 s and 100 Pa of each co-reactant for 10 s. optB88-vdW is close kin to rev-vdW-DF2, and RPBE has no dispersion, which can give a molecule a false barrier to landing. The model has only the film's own surface and buries free carbon only where a quantity says so, so it can miss the decomposition that ends a real window. It assumes that by-products never return, so that an uphill cycle can run, that a dose of Si or B limits itself, and that just one layer of a compound film can react in a cycle, and mixes freely. It also assumes that H and a co-reactant's own species don't crowd the precursor's, though in DFT's layers they do. Many windows rest on that, so a note gives rev-vdW-DF2's value with shared crowding where it differs. Each cycle has its own list of steps, whose choice can change a carbon-bearing precursor's growth hundreds of times, and decide whether there is any. A full layer can jam, since a step's products need their whole size in it, which can give a false lack of growth. Growth can be very sensitive to those sizes: making one residue 7% smaller cut one cycle's a hundredfold, and giving fragments that differ only in H their own sizes, in place of one, moved some onsets by over 200 K, in several functionals alike. Growth counts as the film's where it's near its composition, the precursor doesn't go on depositing with its residues, and no one foreign solid stays favoured, with over one atom a nm² of its foreign elements on the face, through all the doses (in unlimited growth, the precursor's) of the last cycle, or of most of the last ones where they swing. One usually is after some dose, so a real film may be impure. Growth doesn't count as self-limited where a longer dose of the precursor, or of a co-reactant with Al or Zn, was found to raise the deposit steeply, to several layers. All four functionals put every checked deposition from a halide, a carbonyl or RuO4 too far uphill, by about half of its enthalpy's mean size, so a lack of growth, or etching, may be false even where they agree. This model missed our pass mark against published processes (70% of each outcome right, and temperatures within 50 K, better than guessing their median and 75% in order). So did an earlier version, whose cases guided its changes. It ran at its own doses, on flat faces, and is fitted to no case, but wasn't built blind to any. Growth counted, self-limited or not, at any temperature that the paper tried, unless one foreign solid stayed favoured. The figures are rev-vdW-DF2's. Its new cases are too few for a pass. Of 6 processes that grew the metal, it grew it in 3, but all of those are just old cases with one more dose. In 6 that grew an oxide or a nitride, it grew no metal, but nothing else either. For 7 precursors, its temperatures of decomposition were a mean 219 K from the published ones (42% of the absolute temperature; +162 K with its sign), or 120 K (23%; +40 K) if their carbon can become graphite, against 85 K for guessing their median. Many of the published ones are only upper bounds, and one is disputed. On the old cases, which are no test of the changes, it grew the metal in 19 of the 24 that did (RPBE in 4, and rev-vdW-DF2 in 2 if every adsorbate crowds every other), and wrongly in 3 of the 11 that didn't. It was off by 78 K (16%; +58 K) in 18 lowest reported temperatures of growth, against 47 K for guessing, and by 267 K (50%; +255 K) in 8 of decomposition, or 126 K (24%; +37 K) with graphite, against 86 K. Temperatures outside 50 to 650 °C count as those ends, and without graphite 9 of the 15 precursors didn't decompose below 650 °C. Most of the processes that grew the metal burn the ligands of Ru, Rh or Ir, and none confirms the model's growth from a chloride, or of a silicide or an aluminide. The model also missed our pass mark on published processes for Co, Cu, Ni, Pt, W and four nitrides, with no silicide or aluminide among them. They were listed beforehand, but the model was then changed after runs on closely related cycles, and a few weren't calculated. In rev-vdW-DF2 it grew the metal in 13 of 15 that did (7 if every adsorbate crowds every other, and 4 in RPBE), though two of those were only a Cu precursor's own decomposition. The count stayed at 13 until more of nitrogen's steps were added, which made it 14, but that came after these results had been seen, so the gain is no test. It grew the metal in just 2 of 12 more that had been set aside as poorer tests. It grew a conducting nitride in 2 of 10 that did, and only from 450 °C. Of 28 that gave an oxide, another nitride or nothing, it wrongly grew the conductor in 11 (4 with that crowding), and nothing in 14. With O₂ or O₃ as the only co-reactant, all 12 processes of Co, Cu, Ni and W really gave oxides, but it gave the metal in 7. It was off by a mean 122 K (23% of the absolute temperature; +89 K with its sign) in 11 lowest reported temperatures of growth, most of all on the nitrides, against 79 K for guessing their median. In 11 temperatures of decomposition, many only bounds and none on Cu or Ni, it was off by 264 K (51%; +264 K), or 135 K (26%; +84 K) with graphite, against 66 K. Those figures count as 650 °C the 2 that didn't grow below that, and the 7 that didn't decompose (1 with graphite)."], "members": [{"member": "Ni(Me-amd)2", "note": "No temperature can be given in rev-vdW-DF2, r²SCAN+rVV10, optB88-vdW and RPBE. The precursor's carbon has no sink in the model's main runs, so any that stays shuts the face, and limits the growth by assumption. A lack of deposition by the precursor alone, or a window's upper end, is therefore no sign that it's stable. In the other limit, if its carbon can also become graphite with no barrier, which may be too easy, the precursor alone first goes on depositing at 300 °C in rev-vdW-DF2. Only bare C atoms and chains become graphite, so any other fragments can jam the face, and delay that by over 100 K."}, {"member": "Ni(acac)2", "note": "No temperature can be given in rev-vdW-DF2, r²SCAN+rVV10, optB88-vdW and RPBE. With no Hubbard U, rev-vdW-DF2 forms NiO from its elements with a static energy of -1.50 eV, 40% less in size than r²SCAN+rVV10's -2.51, so it may miss an oxide. The precursor's carbon has no sink in the model's main runs, so any that stays shuts the face, and limits the growth by assumption. A lack of deposition by the precursor alone, or a window's upper end, is therefore no sign that it's stable. In the other limit, if its carbon can also become graphite with no barrier, which may be too easy, the precursor alone first goes on depositing at 225 °C in rev-vdW-DF2. Only bare C atoms and chains become graphite, so any other fragments can jam the face, and delay that by over 100 K."}, {"member": "Ni(dmap)2", "note": "No temperature can be given in r²SCAN+rVV10 and RPBE. With shared crowding, 473 K. With no Hubbard U, rev-vdW-DF2 forms NiO from its elements with a static energy of -1.50 eV, 40% less in size than r²SCAN+rVV10's -2.51, so it may miss an oxide. The precursor's carbon has no sink in the model's main runs, so any that stays shuts the face, and limits the growth by assumption. A lack of deposition by the precursor alone, or a window's upper end, is therefore no sign that it's stable. In the other limit, if its carbon can also become graphite with no barrier, which may be too easy, the precursor alone first goes on depositing at 150 °C in rev-vdW-DF2. Only bare C atoms and chains become graphite, so any other fragments can jam the face, and delay that by over 100 K.", "rev-vdW-DF2": 448.0, "optB88-vdW": 448.0}, {"member": "Ni(tmeda)Cl2", "note": "No temperature can be given in r²SCAN+rVV10. With shared crowding, 798 K. The precursor's carbon has no sink in the model's main runs, so any that stays shuts the face, and limits the growth by assumption. A lack of deposition by the precursor alone, or a window's upper end, is therefore no sign that it's stable. In the other limit, if its carbon can also become graphite with no barrier, which may be too easy, the precursor alone first goes on depositing at 500 °C in rev-vdW-DF2. Only bare C atoms and chains become graphite, so any other fragments can jam the face, and delay that by over 100 K. Each functional takes free Ni(tmeda)Cl2 at its own lowest spin, with 0 unpaired electrons in rev-vdW-DF2, but 2 in r²SCAN+rVV10 and 2 in RPBE. On the face they all began from rev-vdW-DF2's spin, so one that favours another may bind it too weakly, by up to several tenths of an eV.", "rev-vdW-DF2": 773.0, "optB88-vdW": 823.0, "RPBE": 623.0}, {"member": "NiCl2", "note": "For this halide the functionals may err downhill. rev-vdW-DF2's enthalpy of NiCl2(g) → Ni(s) + Cl2(g) at 25 °C is 0.29 eV, 63% under CCSD(T)'s 0.78 (which uses the metal's measured sublimation), and optB88-vdW's is near it. So their growth, above all by the precursor alone, may be false or begin too cold. In rev-vdW-DF2 NiCl2's dose is over 10,000 times its vapour pressure at 50 to 275 °C, so it would probably just condense there. The model doesn't let it, so any growth there may be false.", "rev-vdW-DF2": 598.0, "r²SCAN+rVV10": 923.0, "optB88-vdW": 623.0, "RPBE": 923.0}], "agreement": {"margin": 25.0, "all methods but RPBE": {"on_each_member's_sign": {"agree": 3, "disagree": 0}, "on_each_pair's_order": {"agree": 3, "disagree": 0}}, "all methods": {"on_each_member's_sign": {"agree": 3, "disagree": 0}, "on_each_pair's_order": {"agree": 2, "disagree": 1}}, "optB88-vdW against rev-vdW-DF2": {"on_each_member's_sign": {"agree": 3, "disagree": 0}, "on_each_pair's_order": {"agree": 3, "disagree": 0}, "mean_difference": 25.0, "mean_absolute_difference_as_percent_of_the_mean_size": 4.1, "mean_absolute_difference_in_changes_between_members_as_percent_of_their_mean_size": 15.4}, "RPBE against rev-vdW-DF2": {"on_each_member's_sign": {"agree": 2, "disagree": 0}, "on_each_pair's_order": {"agree": 0, "disagree": 1}, "mean_difference": 87.5, "mean_absolute_difference_as_percent_of_the_mean_size": 34.6, "mean_absolute_difference_in_changes_between_members_as_percent_of_their_mean_size": 271.4}}}, {"quantity": "the lowest temperature at which one dose of the precursor by itself leaves a C atom a nm² in broken ligands, in K", "methods_and_checks": ["Our own mean-field simulations of thermal ALD on one face of the film, every 25 °C from 50 to 650 °C, with rate constants from plane-wave DFT: rev-vdW-DF2's structures and vibrations, and each functional's single points. Doses are 10 Pa of the precursor for 2 s and 100 Pa of each co-reactant for 10 s. optB88-vdW is close kin to rev-vdW-DF2, and RPBE has no dispersion, which can give a molecule a false barrier to landing. The model has only the film's own surface and buries free carbon only where a quantity says so, so it can miss the decomposition that ends a real window. It assumes that by-products never return, so that an uphill cycle can run, that a dose of Si or B limits itself, and that just one layer of a compound film can react in a cycle, and mixes freely. It also assumes that H and a co-reactant's own species don't crowd the precursor's, though in DFT's layers they do. Many windows rest on that, so a note gives rev-vdW-DF2's value with shared crowding where it differs. Each cycle has its own list of steps, whose choice can change a carbon-bearing precursor's growth hundreds of times, and decide whether there is any. A full layer can jam, since a step's products need their whole size in it, which can give a false lack of growth. Growth can be very sensitive to those sizes: making one residue 7% smaller cut one cycle's a hundredfold, and giving fragments that differ only in H their own sizes, in place of one, moved some onsets by over 200 K, in several functionals alike. Growth counts as the film's where it's near its composition, the precursor doesn't go on depositing with its residues, and no one foreign solid stays favoured, with over one atom a nm² of its foreign elements on the face, through all the doses (in unlimited growth, the precursor's) of the last cycle, or of most of the last ones where they swing. One usually is after some dose, so a real film may be impure. Growth doesn't count as self-limited where a longer dose of the precursor, or of a co-reactant with Al or Zn, was found to raise the deposit steeply, to several layers. All four functionals put every checked deposition from a halide, a carbonyl or RuO4 too far uphill, by about half of its enthalpy's mean size, so a lack of growth, or etching, may be false even where they agree. This model missed our pass mark against published processes (70% of each outcome right, and temperatures within 50 K, better than guessing their median and 75% in order). So did an earlier version, whose cases guided its changes. It ran at its own doses, on flat faces, and is fitted to no case, but wasn't built blind to any. Growth counted, self-limited or not, at any temperature that the paper tried, unless one foreign solid stayed favoured. The figures are rev-vdW-DF2's. Its new cases are too few for a pass. Of 6 processes that grew the metal, it grew it in 3, but all of those are just old cases with one more dose. In 6 that grew an oxide or a nitride, it grew no metal, but nothing else either. For 7 precursors, its temperatures of decomposition were a mean 219 K from the published ones (42% of the absolute temperature; +162 K with its sign), or 120 K (23%; +40 K) if their carbon can become graphite, against 85 K for guessing their median. Many of the published ones are only upper bounds, and one is disputed. On the old cases, which are no test of the changes, it grew the metal in 19 of the 24 that did (RPBE in 4, and rev-vdW-DF2 in 2 if every adsorbate crowds every other), and wrongly in 3 of the 11 that didn't. It was off by 78 K (16%; +58 K) in 18 lowest reported temperatures of growth, against 47 K for guessing, and by 267 K (50%; +255 K) in 8 of decomposition, or 126 K (24%; +37 K) with graphite, against 86 K. Temperatures outside 50 to 650 °C count as those ends, and without graphite 9 of the 15 precursors didn't decompose below 650 °C. Most of the processes that grew the metal burn the ligands of Ru, Rh or Ir, and none confirms the model's growth from a chloride, or of a silicide or an aluminide. The model also missed our pass mark on published processes for Co, Cu, Ni, Pt, W and four nitrides, with no silicide or aluminide among them. They were listed beforehand, but the model was then changed after runs on closely related cycles, and a few weren't calculated. In rev-vdW-DF2 it grew the metal in 13 of 15 that did (7 if every adsorbate crowds every other, and 4 in RPBE), though two of those were only a Cu precursor's own decomposition. The count stayed at 13 until more of nitrogen's steps were added, which made it 14, but that came after these results had been seen, so the gain is no test. It grew the metal in just 2 of 12 more that had been set aside as poorer tests. It grew a conducting nitride in 2 of 10 that did, and only from 450 °C. Of 28 that gave an oxide, another nitride or nothing, it wrongly grew the conductor in 11 (4 with that crowding), and nothing in 14. With O₂ or O₃ as the only co-reactant, all 12 processes of Co, Cu, Ni and W really gave oxides, but it gave the metal in 7. It was off by a mean 122 K (23% of the absolute temperature; +89 K with its sign) in 11 lowest reported temperatures of growth, most of all on the nitrides, against 79 K for guessing their median. In 11 temperatures of decomposition, many only bounds and none on Cu or Ni, it was off by 264 K (51%; +264 K), or 135 K (26%; +84 K) with graphite, against 66 K. Those figures count as 650 °C the 2 that didn't grow below that, and the 7 that didn't decompose (1 with graphite)."], "members": [{"member": "Ni(Me-amd)2", "note": "None up to 923 K in RPBE. Perhaps lower in rev-vdW-DF2, r²SCAN+rVV10 and optB88-vdW. The precursor's carbon has no sink in the model's main runs, so any that stays shuts the face, and limits the growth by assumption. A lack of deposition by the precursor alone, or a window's upper end, is therefore no sign that it's stable. In the other limit, if its carbon can also become graphite with no barrier, which may be too easy, the precursor alone first goes on depositing at 300 °C in rev-vdW-DF2. Only bare C atoms and chains become graphite, so any other fragments can jam the face, and delay that by over 100 K.", "rev-vdW-DF2": 323.0, "r²SCAN+rVV10": 323.0, "optB88-vdW": 323.0}, {"member": "Ni(acac)2", "note": "None up to 923 K in RPBE. Perhaps lower in rev-vdW-DF2, r²SCAN+rVV10 and optB88-vdW. With no Hubbard U, rev-vdW-DF2 forms NiO from its elements with a static energy of -1.50 eV, 40% less in size than r²SCAN+rVV10's -2.51, so it may miss an oxide. The precursor's carbon has no sink in the model's main runs, so any that stays shuts the face, and limits the growth by assumption. A lack of deposition by the precursor alone, or a window's upper end, is therefore no sign that it's stable. In the other limit, if its carbon can also become graphite with no barrier, which may be too easy, the precursor alone first goes on depositing at 225 °C in rev-vdW-DF2. Only bare C atoms and chains become graphite, so any other fragments can jam the face, and delay that by over 100 K.", "rev-vdW-DF2": 323.0, "r²SCAN+rVV10": 323.0, "optB88-vdW": 323.0}, {"member": "Ni(dmap)2", "note": "None up to 923 K in RPBE. Perhaps lower in rev-vdW-DF2, r²SCAN+rVV10 and optB88-vdW. With no Hubbard U, rev-vdW-DF2 forms NiO from its elements with a static energy of -1.50 eV, 40% less in size than r²SCAN+rVV10's -2.51, so it may miss an oxide. The precursor's carbon has no sink in the model's main runs, so any that stays shuts the face, and limits the growth by assumption. A lack of deposition by the precursor alone, or a window's upper end, is therefore no sign that it's stable. In the other limit, if its carbon can also become graphite with no barrier, which may be too easy, the precursor alone first goes on depositing at 150 °C in rev-vdW-DF2. Only bare C atoms and chains become graphite, so any other fragments can jam the face, and delay that by over 100 K.", "rev-vdW-DF2": 323.0, "r²SCAN+rVV10": 323.0, "optB88-vdW": 323.0}, {"member": "Ni(tmeda)Cl2", "note": "With shared crowding, 723 K. The precursor's carbon has no sink in the model's main runs, so any that stays shuts the face, and limits the growth by assumption. A lack of deposition by the precursor alone, or a window's upper end, is therefore no sign that it's stable. In the other limit, if its carbon can also become graphite with no barrier, which may be too easy, the precursor alone first goes on depositing at 500 °C in rev-vdW-DF2. Only bare C atoms and chains become graphite, so any other fragments can jam the face, and delay that by over 100 K. Each functional takes free Ni(tmeda)Cl2 at its own lowest spin, with 0 unpaired electrons in rev-vdW-DF2, but 2 in r²SCAN+rVV10 and 2 in RPBE. On the face they all began from rev-vdW-DF2's spin, so one that favours another may bind it too weakly, by up to several tenths of an eV.", "rev-vdW-DF2": 698.0, "r²SCAN+rVV10": 773.0, "optB88-vdW": 748.0, "RPBE": 423.0}], "agreement": {"margin": 25.0, "all methods but RPBE": {"on_each_member's_sign": {"agree": 4, "disagree": 0}, "on_each_pair's_order": {"agree": 3, "disagree": 0, "too_close_to_tell": 3}}, "all methods": {"on_each_member's_sign": {"agree": 4, "disagree": 0}, "on_each_pair's_order": {"agree": 3, "disagree": 0, "too_close_to_tell": 3}}, "r²SCAN+rVV10 against rev-vdW-DF2": {"on_each_member's_sign": {"agree": 4, "disagree": 0}, "on_each_pair's_order": {"agree": 3, "disagree": 0, "too_close_to_tell": 3}, "mean_difference": 18.8, "mean_absolute_difference_as_percent_of_the_mean_size": 4.5, "mean_absolute_difference_in_changes_between_members_as_percent_of_their_mean_size": 20.0}, "optB88-vdW against rev-vdW-DF2": {"on_each_member's_sign": {"agree": 4, "disagree": 0}, "on_each_pair's_order": {"agree": 3, "disagree": 0, "too_close_to_tell": 3}, "mean_difference": 12.5, "mean_absolute_difference_as_percent_of_the_mean_size": 3.0, "mean_absolute_difference_in_changes_between_members_as_percent_of_their_mean_size": 13.3}}}, {"quantity": "the lowest temperature at which the precursor by itself goes on depositing if its carbon can also become graphite with no barrier, in K", "methods_and_checks": ["Our own mean-field simulations of thermal ALD on one face of the film, every 25 °C from 50 to 650 °C, with rate constants from plane-wave DFT: rev-vdW-DF2's structures and vibrations, and each functional's single points. Doses are 10 Pa of the precursor for 2 s and 100 Pa of each co-reactant for 10 s. optB88-vdW is close kin to rev-vdW-DF2, and RPBE has no dispersion, which can give a molecule a false barrier to landing. The model has only the film's own surface and buries free carbon only where a quantity says so, so it can miss the decomposition that ends a real window. It assumes that by-products never return, so that an uphill cycle can run, that a dose of Si or B limits itself, and that just one layer of a compound film can react in a cycle, and mixes freely. It also assumes that H and a co-reactant's own species don't crowd the precursor's, though in DFT's layers they do. Many windows rest on that, so a note gives rev-vdW-DF2's value with shared crowding where it differs. Each cycle has its own list of steps, whose choice can change a carbon-bearing precursor's growth hundreds of times, and decide whether there is any. A full layer can jam, since a step's products need their whole size in it, which can give a false lack of growth. Growth can be very sensitive to those sizes: making one residue 7% smaller cut one cycle's a hundredfold, and giving fragments that differ only in H their own sizes, in place of one, moved some onsets by over 200 K, in several functionals alike. Growth counts as the film's where it's near its composition, the precursor doesn't go on depositing with its residues, and no one foreign solid stays favoured, with over one atom a nm² of its foreign elements on the face, through all the doses (in unlimited growth, the precursor's) of the last cycle, or of most of the last ones where they swing. One usually is after some dose, so a real film may be impure. Growth doesn't count as self-limited where a longer dose of the precursor, or of a co-reactant with Al or Zn, was found to raise the deposit steeply, to several layers. All four functionals put every checked deposition from a halide, a carbonyl or RuO4 too far uphill, by about half of its enthalpy's mean size, so a lack of growth, or etching, may be false even where they agree. This model missed our pass mark against published processes (70% of each outcome right, and temperatures within 50 K, better than guessing their median and 75% in order). So did an earlier version, whose cases guided its changes. It ran at its own doses, on flat faces, and is fitted to no case, but wasn't built blind to any. Growth counted, self-limited or not, at any temperature that the paper tried, unless one foreign solid stayed favoured. The figures are rev-vdW-DF2's. Its new cases are too few for a pass. Of 6 processes that grew the metal, it grew it in 3, but all of those are just old cases with one more dose. In 6 that grew an oxide or a nitride, it grew no metal, but nothing else either. For 7 precursors, its temperatures of decomposition were a mean 219 K from the published ones (42% of the absolute temperature; +162 K with its sign), or 120 K (23%; +40 K) if their carbon can become graphite, against 85 K for guessing their median. Many of the published ones are only upper bounds, and one is disputed. On the old cases, which are no test of the changes, it grew the metal in 19 of the 24 that did (RPBE in 4, and rev-vdW-DF2 in 2 if every adsorbate crowds every other), and wrongly in 3 of the 11 that didn't. It was off by 78 K (16%; +58 K) in 18 lowest reported temperatures of growth, against 47 K for guessing, and by 267 K (50%; +255 K) in 8 of decomposition, or 126 K (24%; +37 K) with graphite, against 86 K. Temperatures outside 50 to 650 °C count as those ends, and without graphite 9 of the 15 precursors didn't decompose below 650 °C. Most of the processes that grew the metal burn the ligands of Ru, Rh or Ir, and none confirms the model's growth from a chloride, or of a silicide or an aluminide. The model also missed our pass mark on published processes for Co, Cu, Ni, Pt, W and four nitrides, with no silicide or aluminide among them. They were listed beforehand, but the model was then changed after runs on closely related cycles, and a few weren't calculated. In rev-vdW-DF2 it grew the metal in 13 of 15 that did (7 if every adsorbate crowds every other, and 4 in RPBE), though two of those were only a Cu precursor's own decomposition. The count stayed at 13 until more of nitrogen's steps were added, which made it 14, but that came after these results had been seen, so the gain is no test. It grew the metal in just 2 of 12 more that had been set aside as poorer tests. It grew a conducting nitride in 2 of 10 that did, and only from 450 °C. Of 28 that gave an oxide, another nitride or nothing, it wrongly grew the conductor in 11 (4 with that crowding), and nothing in 14. With O₂ or O₃ as the only co-reactant, all 12 processes of Co, Cu, Ni and W really gave oxides, but it gave the metal in 7. It was off by a mean 122 K (23% of the absolute temperature; +89 K with its sign) in 11 lowest reported temperatures of growth, most of all on the nitrides, against 79 K for guessing their median. In 11 temperatures of decomposition, many only bounds and none on Cu or Ni, it was off by 264 K (51%; +264 K), or 135 K (26%; +84 K) with graphite, against 66 K. Those figures count as 650 °C the 2 that didn't grow below that, and the 7 that didn't decompose (1 with graphite)."], "members": [{"member": "Ni(Me-amd)2", "note": "No temperature can be given in RPBE. The precursor's carbon has no sink in the model's main runs, so any that stays shuts the face, and limits the growth by assumption. A lack of deposition by the precursor alone, or a window's upper end, is therefore no sign that it's stable. In the other limit, if its carbon can also become graphite with no barrier, which may be too easy, the precursor alone first goes on depositing at 300 °C in rev-vdW-DF2. Only bare C atoms and chains become graphite, so any other fragments can jam the face, and delay that by over 100 K.", "rev-vdW-DF2": 573.0, "r²SCAN+rVV10": 573.0, "optB88-vdW": 573.0}, {"member": "Ni(acac)2", "note": "No temperature can be given in RPBE. With no Hubbard U, rev-vdW-DF2 forms NiO from its elements with a static energy of -1.50 eV, 40% less in size than r²SCAN+rVV10's -2.51, so it may miss an oxide. The precursor's carbon has no sink in the model's main runs, so any that stays shuts the face, and limits the growth by assumption. A lack of deposition by the precursor alone, or a window's upper end, is therefore no sign that it's stable. In the other limit, if its carbon can also become graphite with no barrier, which may be too easy, the precursor alone first goes on depositing at 225 °C in rev-vdW-DF2. Only bare C atoms and chains become graphite, so any other fragments can jam the face, and delay that by over 100 K.", "rev-vdW-DF2": 498.0, "r²SCAN+rVV10": 473.0, "optB88-vdW": 473.0}, {"member": "Ni(dmap)2", "note": "No temperature can be given in RPBE. With shared crowding, 448 K. With no Hubbard U, rev-vdW-DF2 forms NiO from its elements with a static energy of -1.50 eV, 40% less in size than r²SCAN+rVV10's -2.51, so it may miss an oxide. The precursor's carbon has no sink in the model's main runs, so any that stays shuts the face, and limits the growth by assumption. A lack of deposition by the precursor alone, or a window's upper end, is therefore no sign that it's stable. In the other limit, if its carbon can also become graphite with no barrier, which may be too easy, the precursor alone first goes on depositing at 150 °C in rev-vdW-DF2. Only bare C atoms and chains become graphite, so any other fragments can jam the face, and delay that by over 100 K.", "rev-vdW-DF2": 423.0, "r²SCAN+rVV10": 448.0, "optB88-vdW": 423.0}, {"member": "Ni(tmeda)Cl2", "note": "With shared crowding, 798 K. The precursor's carbon has no sink in the model's main runs, so any that stays shuts the face, and limits the growth by assumption. A lack of deposition by the precursor alone, or a window's upper end, is therefore no sign that it's stable. In the other limit, if its carbon can also become graphite with no barrier, which may be too easy, the precursor alone first goes on depositing at 500 °C in rev-vdW-DF2. Only bare C atoms and chains become graphite, so any other fragments can jam the face, and delay that by over 100 K. Each functional takes free Ni(tmeda)Cl2 at its own lowest spin, with 0 unpaired electrons in rev-vdW-DF2, but 2 in r²SCAN+rVV10 and 2 in RPBE. On the face they all began from rev-vdW-DF2's spin, so one that favours another may bind it too weakly, by up to several tenths of an eV.", "rev-vdW-DF2": 773.0, "r²SCAN+rVV10": 898.0, "optB88-vdW": 773.0, "RPBE": 598.0}], "agreement": {"margin": 25.0, "all methods but RPBE": {"on_each_member's_sign": {"agree": 4, "disagree": 0}, "on_each_pair's_order": {"agree": 5, "disagree": 0, "too_close_to_tell": 1}}, "all methods": {"on_each_member's_sign": {"agree": 4, "disagree": 0}, "on_each_pair's_order": {"agree": 5, "disagree": 0, "too_close_to_tell": 1}}, "r²SCAN+rVV10 against rev-vdW-DF2": {"on_each_member's_sign": {"agree": 4, "disagree": 0}, "on_each_pair's_order": {"agree": 5, "disagree": 0, "too_close_to_tell": 1}, "mean_difference": 31.2, "mean_absolute_difference_as_percent_of_the_mean_size": 7.7, "mean_absolute_difference_in_changes_between_members_as_percent_of_their_mean_size": 42.2}, "optB88-vdW against rev-vdW-DF2": {"on_each_member's_sign": {"agree": 4, "disagree": 0}, "on_each_pair's_order": {"agree": 6, "disagree": 0}, "mean_difference": -6.25, "mean_absolute_difference_as_percent_of_the_mean_size": 1.1, "mean_absolute_difference_in_changes_between_members_as_percent_of_their_mean_size": 6.7}}}, {"quantity": "the width of the film's window of self-limited growth up to 400 °C, in K (25 for each temperature in it)", "methods_and_checks": ["Our own mean-field simulations of thermal ALD on one face of the film, every 25 °C from 50 to 650 °C, with rate constants from plane-wave DFT: rev-vdW-DF2's structures and vibrations, and each functional's single points. Doses are 10 Pa of the precursor for 2 s and 100 Pa of each co-reactant for 10 s. optB88-vdW is close kin to rev-vdW-DF2, and RPBE has no dispersion, which can give a molecule a false barrier to landing. The model has only the film's own surface and buries free carbon only where a quantity says so, so it can miss the decomposition that ends a real window. It assumes that by-products never return, so that an uphill cycle can run, that a dose of Si or B limits itself, and that just one layer of a compound film can react in a cycle, and mixes freely. It also assumes that H and a co-reactant's own species don't crowd the precursor's, though in DFT's layers they do. Many windows rest on that, so a note gives rev-vdW-DF2's value with shared crowding where it differs. Each cycle has its own list of steps, whose choice can change a carbon-bearing precursor's growth hundreds of times, and decide whether there is any. A full layer can jam, since a step's products need their whole size in it, which can give a false lack of growth. Growth can be very sensitive to those sizes: making one residue 7% smaller cut one cycle's a hundredfold, and giving fragments that differ only in H their own sizes, in place of one, moved some onsets by over 200 K, in several functionals alike. Growth counts as the film's where it's near its composition, the precursor doesn't go on depositing with its residues, and no one foreign solid stays favoured, with over one atom a nm² of its foreign elements on the face, through all the doses (in unlimited growth, the precursor's) of the last cycle, or of most of the last ones where they swing. One usually is after some dose, so a real film may be impure. Growth doesn't count as self-limited where a longer dose of the precursor, or of a co-reactant with Al or Zn, was found to raise the deposit steeply, to several layers. All four functionals put every checked deposition from a halide, a carbonyl or RuO4 too far uphill, by about half of its enthalpy's mean size, so a lack of growth, or etching, may be false even where they agree. This model missed our pass mark against published processes (70% of each outcome right, and temperatures within 50 K, better than guessing their median and 75% in order). So did an earlier version, whose cases guided its changes. It ran at its own doses, on flat faces, and is fitted to no case, but wasn't built blind to any. Growth counted, self-limited or not, at any temperature that the paper tried, unless one foreign solid stayed favoured. The figures are rev-vdW-DF2's. Its new cases are too few for a pass. Of 6 processes that grew the metal, it grew it in 3, but all of those are just old cases with one more dose. In 6 that grew an oxide or a nitride, it grew no metal, but nothing else either. For 7 precursors, its temperatures of decomposition were a mean 219 K from the published ones (42% of the absolute temperature; +162 K with its sign), or 120 K (23%; +40 K) if their carbon can become graphite, against 85 K for guessing their median. Many of the published ones are only upper bounds, and one is disputed. On the old cases, which are no test of the changes, it grew the metal in 19 of the 24 that did (RPBE in 4, and rev-vdW-DF2 in 2 if every adsorbate crowds every other), and wrongly in 3 of the 11 that didn't. It was off by 78 K (16%; +58 K) in 18 lowest reported temperatures of growth, against 47 K for guessing, and by 267 K (50%; +255 K) in 8 of decomposition, or 126 K (24%; +37 K) with graphite, against 86 K. Temperatures outside 50 to 650 °C count as those ends, and without graphite 9 of the 15 precursors didn't decompose below 650 °C. Most of the processes that grew the metal burn the ligands of Ru, Rh or Ir, and none confirms the model's growth from a chloride, or of a silicide or an aluminide. The model also missed our pass mark on published processes for Co, Cu, Ni, Pt, W and four nitrides, with no silicide or aluminide among them. They were listed beforehand, but the model was then changed after runs on closely related cycles, and a few weren't calculated. In rev-vdW-DF2 it grew the metal in 13 of 15 that did (7 if every adsorbate crowds every other, and 4 in RPBE), though two of those were only a Cu precursor's own decomposition. The count stayed at 13 until more of nitrogen's steps were added, which made it 14, but that came after these results had been seen, so the gain is no test. It grew the metal in just 2 of 12 more that had been set aside as poorer tests. It grew a conducting nitride in 2 of 10 that did, and only from 450 °C. Of 28 that gave an oxide, another nitride or nothing, it wrongly grew the conductor in 11 (4 with that crowding), and nothing in 14. With O₂ or O₃ as the only co-reactant, all 12 processes of Co, Cu, Ni and W really gave oxides, but it gave the metal in 7. It was off by a mean 122 K (23% of the absolute temperature; +89 K with its sign) in 11 lowest reported temperatures of growth, most of all on the nitrides, against 79 K for guessing their median. In 11 temperatures of decomposition, many only bounds and none on Cu or Ni, it was off by 264 K (51%; +264 K), or 135 K (26%; +84 K) with graphite, against 66 K. Those figures count as 650 °C the 2 that didn't grow below that, and the 7 that didn't decompose (1 with graphite)."], "members": [{"member": "Ni(Me-amd)2", "note": "The precursor's carbon has no sink in the model's main runs, so any that stays shuts the face, and limits the growth by assumption. A lack of deposition by the precursor alone, or a window's upper end, is therefore no sign that it's stable. In the other limit, if its carbon can also become graphite with no barrier, which may be too easy, the precursor alone first goes on depositing at 300 °C in rev-vdW-DF2. Only bare C atoms and chains become graphite, so any other fragments can jam the face, and delay that by over 100 K. At 350 °C in r²SCAN+rVV10; 350 °C in optB88-vdW the cycles don't settle, but swing, and their mean is given. Such swings need the model's uniform layer, and may not be real.", "rev-vdW-DF2": 0.0, "r²SCAN+rVV10": 0.0, "optB88-vdW": 0.0, "RPBE": 0.0}, {"member": "Ni(acac)2", "note": "With no Hubbard U, rev-vdW-DF2 forms NiO from its elements with a static energy of -1.50 eV, 40% less in size than r²SCAN+rVV10's -2.51, so it may miss an oxide. The precursor's carbon has no sink in the model's main runs, so any that stays shuts the face, and limits the growth by assumption. A lack of deposition by the precursor alone, or a window's upper end, is therefore no sign that it's stable. In the other limit, if its carbon can also become graphite with no barrier, which may be too easy, the precursor alone first goes on depositing at 225 °C in rev-vdW-DF2. Only bare C atoms and chains become graphite, so any other fragments can jam the face, and delay that by over 100 K.", "rev-vdW-DF2": 0.0, "r²SCAN+rVV10": 0.0, "optB88-vdW": 0.0, "RPBE": 0.0}, {"member": "Ni(dmap)2", "note": "With no Hubbard U, rev-vdW-DF2 forms NiO from its elements with a static energy of -1.50 eV, 40% less in size than r²SCAN+rVV10's -2.51, so it may miss an oxide. The precursor's carbon has no sink in the model's main runs, so any that stays shuts the face, and limits the growth by assumption. A lack of deposition by the precursor alone, or a window's upper end, is therefore no sign that it's stable. In the other limit, if its carbon can also become graphite with no barrier, which may be too easy, the precursor alone first goes on depositing at 150 °C in rev-vdW-DF2. Only bare C atoms and chains become graphite, so any other fragments can jam the face, and delay that by over 100 K.", "rev-vdW-DF2": 0.0, "r²SCAN+rVV10": 0.0, "optB88-vdW": 0.0, "RPBE": 0.0}, {"member": "Ni(tmeda)Cl2", "note": "The precursor's carbon has no sink in the model's main runs, so any that stays shuts the face, and limits the growth by assumption. A lack of deposition by the precursor alone, or a window's upper end, is therefore no sign that it's stable. In the other limit, if its carbon can also become graphite with no barrier, which may be too easy, the precursor alone first goes on depositing at 500 °C in rev-vdW-DF2. Only bare C atoms and chains become graphite, so any other fragments can jam the face, and delay that by over 100 K. AlCl leaves as fast as its vapour pressure in the model allows at 175 to 200 °C in rev-vdW-DF2; 275 °C in r²SCAN+rVV10; 200 to 225 °C in optB88-vdW. That rate is an upper bound, and the pressure can be several powers of ten off, so any etching, onset or end of growth there is unsure. Each functional takes free Ni(tmeda)Cl2 at its own lowest spin, with 0 unpaired electrons in rev-vdW-DF2, but 2 in r²SCAN+rVV10 and 2 in RPBE. On the face they all began from rev-vdW-DF2's spin, so one that favours another may bind it too weakly, by up to several tenths of an eV.", "rev-vdW-DF2": 0.0, "r²SCAN+rVV10": 0.0, "optB88-vdW": 0.0, "RPBE": 0.0}, {"member": "NiCl2", "note": "With shared crowding, 175 K. For this halide the functionals may err downhill. rev-vdW-DF2's enthalpy of NiCl2(g) → Ni(s) + Cl2(g) at 25 °C is 0.29 eV, 63% under CCSD(T)'s 0.78 (which uses the metal's measured sublimation), and optB88-vdW's is near it. So their growth, above all by the precursor alone, may be false or begin too cold. AlCl or AlCl3 leaves as fast as its vapour pressure in the model allows at 175 to 250 °C in rev-vdW-DF2; 50 to 75 and 275 to 375 °C in r²SCAN+rVV10; 150 to 225 °C in optB88-vdW; 100 °C in RPBE. That rate is an upper bound, and the pressure can be several powers of ten off, so any etching, onset or end of growth there is unsure. In rev-vdW-DF2 NiCl2's dose is over 10,000 times its vapour pressure at 50 to 275 °C, so it would probably just condense there. The model doesn't let it, so any growth there may be false. At 200 °C in rev-vdW-DF2; 300 to 325 °C in r²SCAN+rVV10; 175 °C in optB88-vdW the cycles don't settle, but swing, and their mean is given. Such swings need the model's uniform layer, and may not be real.", "rev-vdW-DF2": 0.0, "r²SCAN+rVV10": 0.0, "optB88-vdW": 0.0, "RPBE": 0.0}], "agreement": {"margin": 25.0, "all methods but RPBE": {"on_each_member's_sign": {"agree": 0, "disagree": 0, "too_close_to_tell": 5}, "on_each_pair's_order": {"agree": 0, "disagree": 0, "too_close_to_tell": 10}}, "all methods": {"on_each_member's_sign": {"agree": 0, "disagree": 0, "too_close_to_tell": 5}, "on_each_pair's_order": {"agree": 0, "disagree": 0, "too_close_to_tell": 10}}, "r²SCAN+rVV10 against rev-vdW-DF2": {"on_each_member's_sign": {"agree": 0, "disagree": 0, "too_close_to_tell": 5}, "on_each_pair's_order": {"agree": 0, "disagree": 0, "too_close_to_tell": 10}, "mean_difference": 0.0, "mean_absolute_difference_as_percent_of_the_mean_size": null, "mean_absolute_difference_in_changes_between_members_as_percent_of_their_mean_size": null}, "optB88-vdW against rev-vdW-DF2": {"on_each_member's_sign": {"agree": 0, "disagree": 0, "too_close_to_tell": 5}, "on_each_pair's_order": {"agree": 0, "disagree": 0, "too_close_to_tell": 10}, "mean_difference": 0.0, "mean_absolute_difference_as_percent_of_the_mean_size": null, "mean_absolute_difference_in_changes_between_members_as_percent_of_their_mean_size": null}, "RPBE against rev-vdW-DF2": {"on_each_member's_sign": {"agree": 0, "disagree": 0, "too_close_to_tell": 5}, "on_each_pair's_order": {"agree": 0, "disagree": 0, "too_close_to_tell": 10}, "mean_difference": 0.0, "mean_absolute_difference_as_percent_of_the_mean_size": null, "mean_absolute_difference_in_changes_between_members_as_percent_of_their_mean_size": null}}}]}